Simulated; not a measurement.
{"material": "Ia-3 Dy₂O₃(110) on P-4m2 InGaAs₂(112) [zincblende (110)]", "family": "junctions of semiconductors and insulators", "design": {"substrate": "InGaAs2", "film": "Dy2O3", "fit": 1}, "method": "One abrupt interface between two stoichiometric slabs in vacuum, at 0 K, with the film strained to the substrate. Indices are on the axes of each space group's standard setting. Each crystal was relaxed beforehand in r²SCAN+rVV10 in VASP. The learned potential PET-MAD ranked its faces and endings, and with D3 chose the arrangement, and but for magnetic metals and some other magnets set the film's thinning and inner displacements and each slab's far face, which DFT holds as they are. r²SCAN+rVV10 in our DFT code (PAW, 480 eV, dipole correction) relaxed up to 6 Å on each side of the interface, and the same atoms of each slab alone, for up to three pairs of endings. The values are those of the pair with the highest work of separation less the cost of its two cuts, which is the potential's less what the bare slabs gain in DFT. Band edges are those of the unstrained bulk crystals in HSE06, plus any spin–orbit shift from r²SCAN in VASP, lined up by the atoms' potentials in each slab's middle, and followed to the interface along any field there.", "check_against_measurements": {"summary": "The valence offsets were compared with published measurements on 103 pairs, whatever face was measured, and the conduction offsets on 40, many of them derived from measured gaps. They were 0.91 and 0.93 eV off (root mean square). Half of the valence offsets were within 0.38 eV, but 19 missed by over 1 eV, and the worst by 3.9 eV. Sorted afterwards, those with a face that is said to be made neutral by a partly filled plane, or with a warning of a field, did no better than predicting no change, and those with a gap of over 6 eV were about 1.2 eV off. The work and the dipole are unchecked. About a fifth of the library was added after this comparison: most of its magnets, ordered alloys and semimetals, every crystal of over 24 atoms, and those with Pr, Nd or a noble gas.", "properties": {"valence offset": {"bar": "missed, with a mean error in a change of 0.92 eV, against a bar of 0.35 and 1.76 for predicting no change", "least_change_taken_as_resolved": "0.95 eV"}, "conduction offset": {"bar": "missed, with a mean error in a change of 0.70 eV, against a bar of 0.35 and 1.42 for predicting no change", "least_change_taken_as_resolved": "0.95 eV"}}}, "known_limit": "Where our DFT code holds a lanthanide's 4f shell in the core, it uses pslibrary's PAW files with an added f projector. That projector was set by agreement with VASP, so a repeat in VASP isn't wholly independent.", "warnings": ["The 4f electrons of Dy are held in the core, as for a trivalent atom, by pslibrary's PAW files with an added f projector that was set by agreement with VASP.", "InGaAs₂ is a small ordered cell, which stands for a crystal whose mixed atoms are usually disordered. Its gap and band edges may differ from a random one's by a few tenths of an eV.", "Only those faces of Dy₂O₃ that have small cells were tried, so it may have one of lower energy.", "Nothing tests how far the two crystals would react in time, or whether this interface could be grown. Other faces, endings or oxygen contents can give very different values."], "caution": "Some of these results are doubtful; see the notes after them.", "substrate": {"formula": "InGaAs2", "space_group": "P-4m2", "lattice_lengths_A": [4.129, 4.129, 5.929], "face": "(112)", "cells_in_the_ending": 1, "outer_planes_before_relaxing": "InGaAs₂, InGaAs₂ at 2.2 Å", "on_the_relaxed_bare_face": "each element's outermost atom lies at a depth of 0.0 Å for As, 0.7 Å for In and 0.8 Å for Ga", "hse06_gap_eV": 0.56, "r2scan_rvv10_gap_without_spin_orbit_coupling_eV": 0.33, "spin_orbit_coupling_included": true, "bare_ionisation_energy_eV": 5.05, "bare_electron_affinity_eV": 4.49}, "film": {"formula": "Dy2O3", "space_group": "Ia-3", "lattice_lengths_A": [10.57, 10.57, 10.57], "face": "(110)", "cells_in_the_ending": 1, "outer_planes_before_relaxing": "Dy₃O₃, DyO₃ at 0.4 Å, DyO₃ at 1.9 Å, Dy₃O₂ at 2.2 Å", "on_the_relaxed_bare_face": "each element's outermost atom lies at a depth of 0.0 Å for O and 0.0 Å for Dy", "note": "The lattice lengths are the unstrained crystal's, and the bare levels the strained film's.", "hse06_gap_eV": 5.49, "r2scan_rvv10_gap_without_spin_orbit_coupling_eV": 4.43, "spin_orbit_coupling_included": true, "bare_ionisation_energy_eV": 5.81, "bare_electron_affinity_eV": 0.32}, "fit": "2 cells of Dy₂O₃(110) on 3 of InGaAs₂(112), with [001] along [20-1], in 145.8 Å² and 332 atoms; the film is strained by −3.6% and −4.3% in the plane and +3.8% along its normal", "values": {"valence_offset_eV": -2.57, "conduction_offset_eV": 2.37, "work_of_separation_J_per_m2": 0.73, "shortest_distance_across_A": 1.93, "interface_dipole_eV": -1.8, "alignment": "straddling (type I), with the lower conduction edge in InGaAs₂ and the higher valence edge in InGaAs₂"}, "standard_errors": {}, "definitions": {"valence_offset_eV": "The film's valence edge less the substrate's.", "conduction_offset_eV": "The film's conduction edge less the substrate's.", "work_of_separation_J_per_m2": "The energy to part the interface into two relaxed slabs, with the film still strained.", "shortest_distance_across_A": "The shortest distance between an atom of the substrate and one of the film.", "interface_dipole_eV": "How far joining raises the film's levels against the substrate's, from where a common vacuum level puts them."}, "search": ["the learned potential PET-MAD, with D3's dispersion, relaxed 32 placings of 2 pairs of endings, and has a work of separation of 0.74 J/m² for this one", "InGaAs₂ ends, before relaxing and in one cell of its face, in InGaAs₂, InGaAs₂ at 2.2 Å", "Dy₂O₃ ends, before relaxing and in one cell of its face, in Dy₃O₃, DyO₃ at 0.4 Å, DyO₃ at 1.9 Å, Dy₃O₂ at 2.2 Å", "InGaAs₂'s indices are on its ordered cell's axes, and its (112) is the (110) face of its parent zincblende", "the potential has no spin, and was given Y in place of Dy"], "other_endings": ["in the same DFT with Dy₂O₃ ending in DyO₃, Dy₃O₂ at 0.4 Å, O at 0.6 Å, Dy₃O₃ at 2.1 Å, which ranks 0.10 J/m² behind: valence offset −2.23 eV, conduction offset +2.70 eV, dipole −1.23 eV and work of separation 0.63 J/m², with a bare ionisation energy of 6.05 eV for Dy₂O₃ and O–Ga nearest across (its joined cell's furthest atom, of O, moved 1.09 Å)"], "bonding": "shortest distance across 1.93 Å (O–Ga, the film's atom first); contacts within 1.17 times their covalent radii and 0.7 Å of both atoms' shortest: O–Ga 1.4 per nm² at 1.93–2.03 Å, O–In 2.1 per nm² at 2.16–2.41 Å, Dy–As 5.5 per nm² at 2.94–3.16 Å, Dy–In 0.7 per nm² at 3.33 Å, Dy–Ga 0.7 per nm² at 3.52 Å", "structure": {"cell_A": [[5.839, 8.321, 0.0], [-11.678, 8.321, 0.0], [0.0, 0.0, 56.0]], "symbols": "As In Ga As As In Ga As As In Ga As As In Ga As As In Ga As As In Ga As As In Ga As As In Ga As As In Ga As As In Ga As As In Ga As As In Ga As As In Ga As As In Ga As As In Ga As As In Ga As As In Ga As As In Ga As As In Ga As As In Ga As As In Ga As As In Ga As As In Ga As As In Ga As As In Ga As As In Ga As As In Ga As As In Ga As As In Ga As As In Ga As As In Ga As As In Ga As As In Ga As O Dy O O Dy Dy O O Dy O Dy O O O Dy Dy O O O Dy O Dy O O Dy Dy O O Dy O Dy O O O Dy Dy O O O Dy O Dy O O Dy Dy O O Dy O Dy O O O Dy Dy O O O Dy O Dy O O Dy Dy O O Dy O Dy O O O Dy Dy O O O Dy O Dy O O Dy Dy O O Dy O Dy O O O Dy Dy O O O Dy O Dy O O Dy Dy O O Dy O Dy O O O Dy Dy O O O Dy O Dy O O Dy Dy O O Dy O Dy O O O Dy Dy O O O Dy O Dy O O Dy Dy O O Dy O Dy O O O Dy Dy O O O Dy O Dy O O Dy Dy O O Dy O Dy O O O Dy Dy O O O Dy O Dy O O Dy Dy O O Dy O Dy O O O Dy Dy O O O Dy", "substrate_atoms": 132, "positions_from_the_learned_potential_A": [[-1.53, 10.0, 7.36], [-6.25, 12.24, 8.1], [-6.26, 8.0, 8.17], [-7.6, 6.08, 7.52], [-10.21, 7.96, 9.7], [-2.9, 10.12, 9.64], [-2.91, 14.29, 9.71], [-4.36, 12.29, 9.87], [-7.31, 5.92, 11.75], [-5.86, 16.42, 11.87], [-5.86, 12.22, 11.87], [-1.51, 10.24, 11.89], [-4.38, 12.17, 13.84], [-2.92, 14.34, 13.93], [-2.92, 10.18, 13.93], [-10.22, 8.18, 14.01], [-1.46, 10.13, 15.92], [-0.0, 12.29, 16.01], [-5.84, 16.45, 16.01], [-7.3, 6.13, 16.09], [-10.22, 8.08, 18.0], [-2.92, 10.24, 18.09], [-2.92, 14.4, 18.09], [-4.38, 12.41, 18.17], [-7.3, 6.03, 20.08], [-5.84, 16.52, 20.17], [-0.0, 12.35, 20.17], [-1.46, 10.36, 20.25], [-4.38, 12.3, 22.16], [-2.92, 14.47, 22.25], [-2.92, 10.31, 22.25], [-10.22, 8.31, 22.33], [-1.46, 10.22, 24.29], [-5.82, 12.42, 24.36], [5.73, 8.32, 24.19], [-7.21, 6.21, 24.31], [-10.07, 8.23, 25.94], [-2.84, 10.33, 26.52], [-3.01, 14.43, 26.08], [-4.38, 12.45, 26.52], [-7.97, 6.22, 28.25], [-6.1, 7.95, 28.4], [-5.84, 12.43, 28.61], [-1.71, 10.51, 28.89], [-7.37, 10.0, 7.36], [-0.41, 3.92, 8.1], [5.42, 8.0, 8.17], [4.08, 6.08, 7.52], [1.47, 7.96, 9.7], [-8.74, 10.12, 9.64], [2.93, 5.97, 9.71], [1.48, 3.97, 9.87], [-7.31, 14.24, 11.75], [-0.02, 8.09, 11.87], [-0.02, 3.9, 11.87], [-7.34, 10.24, 11.89], [1.46, 3.85, 13.84], [2.92, 6.02, 13.93], [-8.76, 10.18, 13.93], [1.46, 8.18, 14.01], [-7.3, 10.13, 15.92], [-5.84, 12.29, 16.01], [-0.0, 8.13, 16.01], [-7.3, 14.46, 16.09], [1.46, 8.08, 18.0], [-8.76, 10.24, 18.09], [2.92, 6.08, 18.09], [1.46, 4.09, 18.17], [-7.3, 14.35, 20.08], [-0.0, 8.19, 20.17], [-5.84, 12.35, 20.17], [-7.3, 10.36, 20.25], [1.46, 3.98, 22.16], [2.92, 6.15, 22.25], [-8.76, 10.31, 22.25], [1.46, 8.31, 22.33], [-7.23, 10.23, 24.17], [-0.02, 4.08, 24.28], [0.02, 8.24, 24.43], [4.37, 6.28, 24.43], [1.36, 8.21, 26.61], [-8.57, 10.34, 26.38], [2.95, 6.3, 26.49], [1.64, 4.2, 26.34], [-7.35, 14.42, 28.57], [5.63, 8.14, 27.65], [-0.24, 4.08, 27.77], [-7.27, 10.41, 28.6], [-1.53, 1.68, 7.36], [-0.41, 12.24, 8.1], [-0.42, 8.0, 8.17], [-1.76, 6.08, 7.52], [-4.37, 7.96, 9.7], [2.94, 10.12, 9.64], [-2.91, 5.97, 9.71], [-4.36, 3.97, 9.87], [-1.47, 5.92, 11.75], [-5.86, 8.09, 11.87], [-0.02, 12.22, 11.87], [-1.51, 1.92, 11.89], [-4.38, 3.85, 13.84], [-2.92, 6.02, 13.93], [2.92, 10.18, 13.93], [-4.38, 8.18, 14.01], [-1.46, 1.8, 15.92], [-0.0, 3.97, 16.01], [-5.84, 8.13, 16.01], [-1.46, 6.13, 16.09], [-4.38, 8.08, 18.0], [2.92, 10.24, 18.09], [-2.92, 6.08, 18.09], [-4.38, 4.09, 18.17], [-1.46, 6.03, 20.08], [-5.84, 8.19, 20.17], [-0.0, 4.03, 20.17], [-1.46, 2.04, 20.25], [-4.38, 3.98, 22.16], [-2.92, 6.15, 22.25], [2.92, 10.31, 22.25], [-4.38, 8.31, 22.33], [-1.57, 1.98, 24.28], [0.07, 12.35, 24.4], [-5.78, 8.24, 24.36], [-1.47, 6.24, 24.42], [-4.36, 8.16, 26.43], [2.77, 10.4, 26.48], [-2.96, 6.13, 26.41], [-4.52, 4.25, 26.73], [-1.46, 6.04, 28.4], [-0.01, 8.43, 29.04], [-0.61, 12.73, 28.53], [-1.28, 2.05, 28.41], [-5.0, 4.1, 48.64], [-0.21, 2.12, 48.51], [-2.36, 1.88, 48.59], [1.16, 6.49, 48.47], [-2.88, 4.13, 48.3], [0.01, 8.21, 48.23], [-1.0, 10.09, 48.48], [-6.21, 14.62, 48.08], [-5.55, 6.08, 48.06], [-0.64, 4.09, 48.02], [0.16, 11.27, 46.9], [-0.9, 7.25, 46.57], [-0.36, 1.23, 46.56], [1.02, 9.18, 46.6], [3.17, 9.61, 46.47], [-2.68, 13.69, 46.51], [3.48, 7.45, 46.28], [-3.49, 3.42, 46.32], [-6.39, 4.93, 46.32], [-5.96, 15.64, 46.16], [-3.53, 12.45, 44.84], [-0.05, 8.45, 44.75], [-0.62, 10.67, 44.76], [-3.6, 5.91, 44.55], [-5.78, 6.18, 44.49], [0.07, 2.04, 44.49], [0.8, 6.48, 44.44], [-2.17, 1.73, 44.28], [-2.74, 3.95, 44.24], [-10.92, 8.27, 44.16], [-2.69, 13.36, 42.84], [3.61, 7.46, 42.72], [0.68, 8.96, 42.7], [-6.28, 4.93, 42.67], [-0.15, 11.09, 42.55], [-5.93, 15.32, 42.56], [-3.86, 3.21, 42.44], [-2.42, 11.17, 42.42], [-1.89, 5.13, 42.4], [2.83, 9.43, 42.28], [-2.13, 8.23, 40.94], [2.79, 6.26, 40.89], [-8.25, 6.06, 40.85], [-1.87, 2.14, 40.68], [0.06, 8.27, 40.62], [-2.86, 4.11, 40.62], [-3.84, 6.08, 40.56], [-0.39, 10.48, 40.38], [-2.67, 10.29, 40.34], [2.25, 8.32, 40.29], [-5.63, 15.44, 38.96], [-3.82, 3.1, 38.83], [-6.21, 5.38, 38.82], [-1.86, 5.02, 38.8], [-2.64, 13.78, 38.68], [3.14, 9.55, 38.68], [-2.36, 11.61, 38.56], [-0.55, 7.58, 38.54], [-0.57, 0.77, 38.52], [-0.1, 11.51, 38.4], [2.3, 8.28, 37.06], [-2.98, 4.27, 37.01], [-6.47, 14.82, 36.97], [-0.68, 10.07, 36.81], [0.06, 2.03, 36.74], [-5.78, 6.19, 36.74], [-2.12, 2.31, 36.67], [-8.0, 5.89, 36.51], [0.18, 8.12, 36.47], [-5.1, 4.11, 36.42], [3.14, 9.15, 35.08], [-2.17, 11.61, 35.01], [-2.28, 4.83, 34.94], [-0.45, 0.75, 34.95], [-5.99, 15.23, 34.81], [-0.06, 11.17, 34.8], [-0.95, 7.39, 34.6], [3.38, 6.93, 34.65], [1.04, 9.28, 34.65], [-2.94, 13.59, 34.52], [-5.2, 4.2, 33.12], [-0.18, 2.1, 33.2], [-2.48, 1.95, 33.15], [0.97, 6.23, 32.89], [-2.96, 4.12, 32.88], [0.18, 8.29, 32.79], [-0.82, 10.23, 32.81], [-6.28, 14.57, 32.69], [-5.63, 6.21, 32.34], [-0.76, 4.16, 32.56], [0.21, 11.29, 31.19], [-0.78, 7.33, 31.0], [-0.38, 1.19, 31.24], [1.04, 9.25, 30.74], [3.22, 9.74, 30.96], [-2.91, 13.62, 30.93], [3.41, 7.62, 31.27], [-3.55, 3.45, 30.93], [-6.46, 4.88, 30.49], [-6.06, 15.77, 30.91], [-7.92, 12.42, 48.64], [-3.13, 10.44, 48.51], [-5.28, 10.21, 48.59], [-7.59, 6.49, 48.47], [-5.8, 12.45, 48.3], [-8.75, 8.21, 48.23], [-9.76, 10.09, 48.48], [-3.29, 6.3, 48.08], [3.21, 6.08, 48.06], [-3.56, 12.41, 48.02], [-8.6, 11.27, 46.9], [-9.65, 7.25, 46.57], [-3.28, 9.55, 46.56], [-7.74, 9.18, 46.6], [-5.59, 9.61, 46.47], [0.24, 5.37, 46.51], [-5.28, 7.45, 46.28], [-6.41, 11.74, 46.32], [2.37, 4.93, 46.32], [-3.04, 7.32, 46.16], [-0.61, 4.13, 44.84], [-8.81, 8.45, 44.75], [-9.38, 10.67, 44.76], [-6.52, 14.23, 44.55], [2.98, 6.18, 44.49], [-2.85, 10.37, 44.49], [-7.95, 6.48, 44.44], [-5.09, 10.05, 44.28], [-5.66, 12.27, 44.24], [-2.16, 8.27, 44.16], [0.23, 5.04, 42.84], [-5.15, 7.46, 42.72], [-8.08, 8.96, 42.7], [2.48, 4.93, 42.67], [-8.91, 11.09, 42.55], [-3.01, 7.0, 42.56], [-6.78, 11.53, 42.44], [0.49, 2.85, 42.42], [-4.81, 13.45, 42.4], [-5.93, 9.43, 42.28], [-10.89, 8.23, 40.94], [-5.97, 6.26, 40.89], [0.51, 6.06, 40.85], [-4.79, 10.46, 40.68], [-8.7, 8.27, 40.62], [-5.78, 12.43, 40.62], [-6.76, 14.4, 40.56], [-9.15, 10.48, 40.38], [0.25, 1.97, 40.34], [-6.51, 8.32, 40.29], [-2.71, 7.12, 38.96], [-6.74, 11.42, 38.83], [2.55, 5.38, 38.82], [-4.78, 13.34, 38.8], [0.28, 5.46, 38.68], [-5.62, 9.55, 38.68], [0.56, 3.29, 38.56], [-9.31, 7.58, 38.54], [-3.49, 9.09, 38.52], [-8.86, 11.51, 38.4], [-6.46, 8.28, 37.06], [-5.89, 12.59, 37.01], [-3.55, 6.5, 36.97], [-9.43, 10.07, 36.81], [-2.86, 10.35, 36.74], [2.98, 6.19, 36.74], [-5.04, 10.63, 36.67], [0.76, 5.89, 36.51], [-8.58, 8.12, 36.47], [-8.01, 12.43, 36.42], [-5.63, 9.2, 35.05], [0.71, 3.31, 34.96], [-5.13, 13.1, 34.91], [-3.37, 9.07, 34.98], [-3.11, 6.93, 34.76], [-8.82, 11.15, 34.78], [-9.67, 7.32, 34.67], [-5.38, 7.01, 34.55], [-7.75, 9.28, 34.68], [-0.13, 5.28, 34.56], [-7.86, 12.19, 32.98], [-2.96, 10.37, 33.23], [-5.23, 10.31, 33.12], [-7.71, 6.23, 32.76], [-5.66, 12.46, 32.85], [-8.68, 8.23, 32.81], [-9.74, 10.18, 32.83], [-3.35, 6.35, 32.51], [3.1, 5.99, 32.55], [-3.46, 12.42, 32.62], [-8.68, 11.09, 31.23], [-9.77, 7.15, 31.16], [-3.27, 9.3, 31.39], [-7.33, 9.37, 31.56], [-5.33, 9.82, 30.92], [0.11, 5.32, 31.03], [-5.16, 7.62, 30.33], [-5.2, 12.23, 30.42], [2.09, 4.68, 30.84], [-2.94, 7.39, 30.66]], "relaxed_positions_A": [[-1.53, 10.0, 7.36], [-6.25, 12.24, 8.1], [-6.26, 8.0, 8.17], [-7.6, 6.08, 7.52], [-10.21, 7.96, 9.7], [-2.9, 10.12, 9.64], [-2.91, 14.29, 9.71], [-4.36, 12.29, 9.87], [-7.31, 5.92, 11.75], [-5.86, 16.42, 11.87], [-5.86, 12.22, 11.87], [-1.51, 10.24, 11.89], [-4.38, 12.17, 13.84], [-2.92, 14.34, 13.93], [-2.92, 10.18, 13.93], [-10.22, 8.18, 14.01], [-1.46, 10.13, 15.92], [0.0, 12.29, 16.01], [-5.84, 16.45, 16.01], [-7.3, 6.13, 16.09], [-10.22, 8.08, 18.0], [-2.92, 10.24, 18.09], [-2.92, 14.4, 18.09], [-4.38, 12.41, 18.17], [-7.3, 6.03, 20.08], [-5.84, 16.52, 20.17], [0.0, 12.35, 20.17], [-1.46, 10.36, 20.25], [-4.38, 12.3, 22.16], [-2.92, 14.47, 22.25], [-2.92, 10.31, 22.25], [-10.22, 8.31, 22.33], [-1.46, 10.22, 24.29], [-5.83, 12.41, 24.36], [5.73, 8.33, 24.19], [-7.2, 6.21, 24.31], [-10.08, 8.21, 25.95], [-2.85, 10.32, 26.51], [-3.01, 14.42, 26.08], [-4.4, 12.44, 26.53], [-7.99, 6.25, 28.26], [-6.12, 7.96, 28.42], [-5.85, 12.43, 28.63], [-1.69, 10.52, 28.85], [-7.37, 10.0, 7.36], [-0.41, 3.92, 8.1], [5.42, 8.0, 8.17], [4.08, 6.08, 7.52], [1.47, 7.96, 9.7], [-8.74, 10.12, 9.64], [2.93, 5.97, 9.71], [1.48, 3.97, 9.87], [-7.31, 14.24, 11.75], [-0.02, 8.09, 11.87], [-0.02, 3.9, 11.87], [-7.34, 10.24, 11.89], [1.46, 3.85, 13.84], [2.92, 6.02, 13.93], [-8.76, 10.18, 13.93], [1.46, 8.18, 14.01], [-7.3, 10.13, 15.92], [-5.84, 12.29, 16.01], [0.0, 8.13, 16.01], [-7.3, 14.46, 16.09], [1.46, 8.08, 18.0], [-8.76, 10.24, 18.09], [2.92, 6.08, 18.09], [1.46, 4.09, 18.17], [-7.3, 14.35, 20.08], [0.0, 8.19, 20.17], [-5.84, 12.35, 20.17], [-7.3, 10.36, 20.25], [1.46, 3.98, 22.16], [2.92, 6.15, 22.25], [-8.76, 10.31, 22.25], [1.46, 8.31, 22.33], [-7.24, 10.22, 24.18], [-0.02, 4.08, 24.28], [0.03, 8.25, 24.43], [4.38, 6.28, 24.42], [1.37, 8.2, 26.61], [-8.58, 10.33, 26.38], [2.97, 6.31, 26.47], [1.66, 4.21, 26.34], [-7.37, 14.41, 28.57], [5.62, 8.15, 27.66], [-0.23, 4.11, 27.76], [-7.27, 10.4, 28.6], [-1.53, 1.68, 7.36], [-0.41, 12.24, 8.1], [-0.42, 8.0, 8.17], [-1.76, 6.08, 7.52], [-4.37, 7.96, 9.7], [2.94, 10.12, 9.64], [-2.91, 5.97, 9.71], [-4.36, 3.97, 9.87], [-1.47, 5.92, 11.75], [-5.86, 8.09, 11.87], [-0.02, 12.22, 11.87], [-1.51, 1.92, 11.89], [-4.38, 3.85, 13.84], [-2.92, 6.02, 13.93], [2.92, 10.18, 13.93], [-4.38, 8.18, 14.01], [-1.46, 1.8, 15.92], [0.0, 3.97, 16.01], [-5.84, 8.13, 16.01], [-1.46, 6.13, 16.09], [-4.38, 8.08, 18.0], [2.92, 10.24, 18.09], [-2.92, 6.08, 18.09], [-4.38, 4.09, 18.17], [-1.46, 6.03, 20.08], [-5.84, 8.19, 20.17], [0.0, 4.03, 20.17], [-1.46, 2.04, 20.25], [-4.38, 3.98, 22.16], [-2.92, 6.15, 22.25], [2.92, 10.31, 22.25], [-4.38, 8.31, 22.33], [-1.57, 1.98, 24.28], [0.07, 12.35, 24.41], [-5.78, 8.23, 24.36], [-1.46, 6.25, 24.42], [-4.37, 8.15, 26.43], [2.78, 10.4, 26.48], [-2.94, 6.14, 26.39], [-4.51, 4.26, 26.75], [-1.47, 6.05, 28.41], [-0.03, 8.42, 29.05], [-0.63, 12.74, 28.53], [-1.26, 2.08, 28.42], [-5.0, 4.1, 48.63], [-0.2, 2.12, 48.5], [-2.36, 1.88, 48.57], [1.17, 6.49, 48.46], [-2.88, 4.12, 48.29], [0.02, 8.21, 48.21], [-1.0, 10.09, 48.46], [-6.21, 14.62, 48.07], [-5.55, 6.08, 48.05], [-0.64, 4.09, 48.01], [0.16, 11.26, 46.88], [-0.89, 7.25, 46.56], [-0.36, 1.23, 46.55], [1.02, 9.18, 46.59], [3.17, 9.61, 46.45], [-2.68, 13.69, 46.5], [3.48, 7.45, 46.26], [-3.49, 3.41, 46.31], [-6.39, 4.93, 46.3], [-5.96, 15.64, 46.15], [-3.53, 12.45, 44.82], [-0.05, 8.45, 44.73], [-0.62, 10.67, 44.74], [-3.59, 5.9, 44.54], [-5.78, 6.17, 44.48], [0.07, 2.04, 44.48], [0.81, 6.48, 44.42], [-2.17, 1.73, 44.26], [-2.74, 3.94, 44.23], [-10.91, 8.27, 44.15], [-2.69, 13.36, 42.82], [3.61, 7.45, 42.71], [0.68, 8.96, 42.68], [-6.27, 4.93, 42.66], [-0.15, 11.08, 42.54], [-5.93, 15.32, 42.55], [-3.86, 3.21, 42.43], [-2.42, 11.17, 42.4], [-1.89, 5.13, 42.39], [2.83, 9.43, 42.27], [-2.12, 8.23, 40.93], [2.8, 6.26, 40.88], [-8.24, 6.06, 40.84], [-1.87, 2.14, 40.67], [0.06, 8.27, 40.61], [-2.85, 4.11, 40.61], [-3.84, 6.08, 40.54], [-0.39, 10.48, 40.37], [-2.67, 10.29, 40.33], [2.25, 8.32, 40.28], [-5.62, 15.44, 38.94], [-3.82, 3.09, 38.82], [-6.21, 5.38, 38.81], [-1.85, 5.02, 38.78], [-2.64, 13.78, 38.67], [3.14, 9.54, 38.66], [-2.36, 11.61, 38.55], [-0.55, 7.58, 38.53], [-0.57, 0.77, 38.51], [-0.1, 11.51, 38.39], [2.3, 8.28, 37.05], [-2.97, 4.27, 37.0], [-6.47, 14.82, 36.95], [-0.67, 10.07, 36.8], [0.06, 2.03, 36.73], [-5.78, 6.19, 36.73], [-2.12, 2.31, 36.66], [-8.0, 5.89, 36.5], [0.18, 8.11, 36.45], [-5.09, 4.11, 36.4], [3.15, 9.14, 35.08], [-2.17, 11.61, 35.01], [-2.27, 4.83, 34.94], [-0.44, 0.75, 34.94], [-5.98, 15.22, 34.8], [-0.06, 11.17, 34.79], [-0.94, 7.4, 34.6], [3.38, 6.93, 34.65], [1.04, 9.28, 34.66], [-2.94, 13.58, 34.51], [-5.2, 4.2, 33.11], [-0.19, 2.11, 33.2], [-2.49, 1.95, 33.15], [0.97, 6.22, 32.9], [-2.97, 4.12, 32.88], [0.21, 8.29, 32.79], [-0.81, 10.23, 32.82], [-6.29, 14.57, 32.7], [-5.64, 6.21, 32.31], [-0.77, 4.16, 32.55], [0.21, 11.3, 31.19], [-0.79, 7.32, 31.05], [-0.37, 1.17, 31.26], [1.03, 9.25, 30.74], [3.21, 9.74, 30.95], [-2.92, 13.61, 30.93], [3.4, 7.62, 31.29], [-3.56, 3.45, 30.93], [-6.47, 4.89, 30.51], [-6.08, 15.75, 30.91], [-7.92, 12.42, 48.63], [-3.12, 10.44, 48.5], [-5.28, 10.2, 48.57], [-7.59, 6.49, 48.46], [-5.8, 12.45, 48.29], [-8.74, 8.21, 48.21], [-9.76, 10.09, 48.46], [-3.29, 6.3, 48.07], [3.21, 6.08, 48.05], [-3.56, 12.41, 48.01], [-8.59, 11.26, 46.88], [-9.65, 7.25, 46.56], [-3.28, 9.55, 46.55], [-7.74, 9.18, 46.59], [-5.59, 9.61, 46.45], [0.24, 5.37, 46.5], [-5.28, 7.45, 46.26], [-6.41, 11.74, 46.31], [2.37, 4.93, 46.3], [-3.04, 7.32, 46.15], [-0.61, 4.13, 44.82], [-8.81, 8.45, 44.73], [-9.38, 10.67, 44.74], [-6.51, 14.23, 44.54], [2.98, 6.17, 44.48], [-2.85, 10.36, 44.48], [-7.95, 6.48, 44.42], [-5.09, 10.05, 44.26], [-5.66, 12.27, 44.23], [-2.16, 8.27, 44.15], [0.23, 5.04, 42.82], [-5.14, 7.45, 42.71], [-8.08, 8.96, 42.68], [2.48, 4.93, 42.66], [-8.91, 11.08, 42.54], [-3.01, 7.0, 42.55], [-6.77, 11.53, 42.43], [0.5, 2.84, 42.4], [-4.81, 13.45, 42.39], [-5.93, 9.43, 42.27], [-10.88, 8.23, 40.93], [-5.96, 6.26, 40.88], [0.51, 6.06, 40.84], [-4.79, 10.46, 40.67], [-8.7, 8.27, 40.61], [-5.77, 12.43, 40.61], [-6.76, 14.4, 40.54], [-9.14, 10.48, 40.37], [0.25, 1.97, 40.33], [-6.51, 8.32, 40.28], [-2.7, 7.11, 38.94], [-6.74, 11.42, 38.82], [2.55, 5.38, 38.81], [-4.77, 13.34, 38.78], [0.28, 5.46, 38.67], [-5.62, 9.54, 38.66], [0.56, 3.29, 38.55], [-9.31, 7.58, 38.53], [-3.49, 9.09, 38.51], [-8.86, 11.51, 38.39], [-6.46, 8.28, 37.05], [-5.89, 12.59, 37.0], [-3.55, 6.5, 36.95], [-9.43, 10.07, 36.8], [-2.85, 10.35, 36.73], [2.98, 6.19, 36.73], [-5.04, 10.63, 36.66], [0.76, 5.89, 36.5], [-8.58, 8.11, 36.45], [-8.01, 12.43, 36.4], [-5.63, 9.2, 35.04], [0.72, 3.31, 34.96], [-5.12, 13.1, 34.91], [-3.36, 9.07, 34.98], [-3.11, 6.93, 34.75], [-8.83, 11.14, 34.77], [-9.68, 7.32, 34.68], [-5.39, 7.01, 34.55], [-7.76, 9.27, 34.67], [-0.14, 5.28, 34.55], [-7.85, 12.17, 32.97], [-2.95, 10.36, 33.23], [-5.22, 10.3, 33.12], [-7.72, 6.22, 32.76], [-5.65, 12.45, 32.84], [-8.69, 8.22, 32.82], [-9.75, 10.17, 32.84], [-3.36, 6.35, 32.52], [3.1, 5.98, 32.56], [-3.45, 12.4, 32.63], [-8.69, 11.08, 31.23], [-9.78, 7.13, 31.18], [-3.27, 9.3, 31.38], [-7.33, 9.37, 31.58], [-5.33, 9.82, 30.93], [0.12, 5.33, 31.04], [-5.16, 7.62, 30.35], [-5.19, 12.24, 30.43], [2.1, 4.68, 30.86], [-2.94, 7.38, 30.68]], "largest_force_eV_per_A": 0.058}, "notes_on_the_results": {"warnings": ["In the slab of Dy₂O₃, the elements' potentials have shifted from the bulk's by amounts that differ by 0.29 eV, and their mean places its edges.", "The joined cell has rearranged, moving an atom of O in Dy₂O₃ by 1.3 Å, and another search could end elsewhere."]}, "run_times": ["structure search with the learned potential PET-MAD and D3 (332 atoms): 628 s on 16 vCPUs (Intel Xeon).", "r²SCAN+rVV10 potentials and edges of a bulk crystal in our DFT code, 2 runs (4 to 40 atoms): 6 to 9 s each on 16 vCPUs (AMD EPYC).", "HSE06 band edges of a bulk crystal in our DFT code (4 atoms): 7 s on 16 vCPUs (AMD EPYC).", "HSE06 band edges of a bulk crystal in our DFT code (40 atoms): 116 s on 60 vCPUs (AMD EPYC).", "r²SCAN+rVV10 relaxation of a slab in our DFT code, 5 runs (132 to 332 atoms): 193 to 2,266 s each on 16 vCPUs (AMD EPYC, Intel Xeon).", "r²SCAN+rVV10 single point of a slab in our DFT code, 4 runs (132 to 332 atoms): 106 to 843 s each on 16 vCPUs (AMD EPYC).", "r²SCAN+rVV10 single point of a slab in our DFT code (332 atoms): 428 s on 60 vCPUs (AMD EPYC).", "r²SCAN+rVV10 single point of a slab in our DFT code, with no result as it stopped with an error, 2 runs: 720 to 967 s each on 16 vCPUs (Intel Xeon)."]}